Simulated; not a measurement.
{"subject": "Diffusion of P along the Σ11 (113)[1-10] symmetric tilt boundary of Cu (fcc)", "series": ["Solutes and the host's own atoms diffusing along the Σ11 (113)[1-10] symmetric tilt boundary of Cu (fcc), in which the moving element changes", "Diffusion of P along grain boundaries of Cu (fcc), in which the boundary changes", "Diffusion of P along the Σ11 (113)[1-10] symmetric tilt boundary of metals, in which the host changes"], "method": "Plane-wave PAW r²SCAN, at a cutoff of 450 eV, with no spin–orbit coupling, zero-point energy, tunnelling or entropy. The periodic cell has 176 sites and one defect, 9.8 Å from its images. Its size is fixed, as are the atoms at its second boundary, 12.0 Å away. The perfect crystal's cell has 108 sites, and meshes that are about as dense. A learned potential proposed the defect's forms and the hops between them, some of several atoms at once, within about 4.5 Å of the boundary. An optimiser of ours then relaxed on r²SCAN's forces the forms that might be lowest, and the forms and saddles of the lowest routes, aiming at 0.03 eV/Å, on 4 k-points and with a Gaussian smearing of 0.25 eV. Those runs had no spin. For some lesser hop it found only a path that stays under the route's top, and no saddle. Hops in which atoms pass from site to site in a ring round the cell were left out. Each relaxed hop was traced from end to end, in steps that move no atom by more than about 1 Å, so a short one may have no points but its ends and its top. No frequencies were calculated. Each energy is a single point on 30 k-points, with a search for lower electronic states, extrapolated from a smearing of 0.15 eV. There the program solves a few k-points and interpolates to the rest, and the search's trials take a coarser mesh. The other methods are such single points on r²SCAN's deciding structures, on 30 k-points, scaled to their own volume of Cu: PBEsol (360 eV, lengths × 0.9964) and RPBE (360 eV, lengths × 1.0269). Lengths, charges and moments are r²SCAN's. A route is a chain of hops that carries P on without end, at least partly along the named direction, and its migration barrier is its highest point over that defect's lowest form. A guest and its vacancy or extra atom travel together, within about half the cell's width, so routes on which they part are left out. Each activation energy counts from the lowest state in its own cell, so where the boundary binds the mover it can have a higher one than the crystal and still carry more. An activation energy adds the cost of forming that defect from the lowest state of P in the same cell, with the host's atoms taken from or given to the perfect crystal.", "known_errors": "In random cases without a gap, a second search, twice as hard and on another potential, changed the easiest direction's value by 0.03 eV on average (2% of the mean value), and by over 0.1 eV in 4 of 32, and the other direction's by 0.02 eV on average (1% of the mean value), and by over 0.1 eV in 3 of 32. In tests, mostly of metals' grain boundaries, a new search in a cell of about twice the area changed the easiest direction's value by 0.15 eV on average (8% of the mean value), and by over 0.1 eV in 7 of 12, and the other direction's by 0.13 eV on average (6% of the mean value), and by over 0.1 eV in 3 of 11. One ordered boundary or interface at 0 K isn't a real one, which is more disordered and has many routes.", "lab_check": "This sort missed its lab check, of activation energies in metals. Differences between guests in one metal were off by 0.41 eV, or 148% of their measured size. Differences between metals' self-diffusion were off by 0.50 eV, or 54% of their measured size. Most guests' measurements are of the triple product, which includes segregation, and were compared with the route's top over the guest in the perfect crystal. The median of three of our higher-energy boundaries stood for a polycrystal. Each was taken in its easiest direction, though a real polycrystal needs the harder ones too.", "clean_boundary": {"method": "r²SCAN", "crystal": "fcc", "sigma": 11, "disorientation_deg": 50.48, "energy_J_m2": 0.348, "excess_volume_A": 0.14, "work_of_separation_J_m2": 3.36, "roomiest_hole_radius_A": 1.92, "roomiest_hole_radius_in_the_bulk_A": 1.79, "repeat_in_coincidence_cells": 1, "found_by": "A search of 2,376 trials on interatomic potentials, ranked by the learned PET-MAD, varied the grains' slide, the boundary's number of atoms and its repeat, at the crystal's composition. r²SCAN relaxed the lowest candidates, and this is the lowest of those that ended soundly, or the simplest that ties with it."}, "in_the_perfect_crystal": [{"defect": "P on a site", "searched": {"PET-MAD": {"starts": 5, "forms": 1}, "r²SCAN": {"forms": 1}}, "forms": [{"form": "A", "P": {"neighbours_A": {"Cu": [2.53, 2.53, 2.53, 2.53, 2.53, 2.53, 2.53, 2.53, 2.53, 2.53, 2.53, 2.53]}, "next_atom_beyond_those_A": 3.6, "Voronoi_volume_A3": 11.4, "from_the_nearest_Cu_site_A": 0.0, "Bader_charge_e": -0.57}, "over_the_lowest_form_eV": {"r²SCAN": 0.0}}], "lowest_form_over_the_lowest_state_of_P_here_eV": {"r²SCAN": 0.0, "PBEsol": 0.0, "RPBE": 0.0}}, {"defect": "P in place of Cu, with one Cu vacancy", "searched": {"PET-MAD": {"starts": 20, "forms": 5, "paths": 9}, "r²SCAN": {"forms": 1, "paths": 2}}, "forms": [{"form": "A", "P": {"neighbours_A": {"Cu": [2.48, 2.48, 2.48, 2.48, 2.5, 2.53, 2.53, 2.53, 2.53, 2.53, 2.54]}, "next_atom_beyond_those_A": 3.59, "Voronoi_volume_A3": 12.0, "from_the_nearest_Cu_site_A": 0.01, "Bader_charge_e": -0.57}, "emptiest_Cu_site_before_it_was_emptied": {"neighbours_A": {"Cu": [2.53, 2.53, 2.53, 2.53, 2.53, 2.53, 2.53, 2.53, 2.53, 2.53, 2.53, 2.53]}, "next_atom_beyond_those_A": 3.58, "Voronoi_volume_A3": 11.4}, "nearest_atom_to_that_site_now_A": 2.47, "P_to_that_A": 2.52, "over_the_lowest_form_eV": {"r²SCAN": 0.0}}], "lowest_form_over_the_lowest_state_of_P_here_eV": {"r²SCAN": 0.89, "PBEsol": 1.01, "RPBE": 0.78}, "main_hops": [{"hop": 1, "between_forms": ["A", "A"], "atoms_that_move_A": [["P", 2.52]], "P_at_the_top": {"neighbours_A": {"Cu": [2.25, 2.25, 2.26, 2.26]}, "next_atom_beyond_those_A": 2.73, "Voronoi_volume_A3": 14.1, "Bader_charge_e": -0.41}, "top_over_its_two_ends_eV": {"r²SCAN": [0.6, 0.6]}, "top_over_the_lowest_form_eV": {"r²SCAN": 0.6}}, {"hop": 2, "between_forms": ["A", "A"], "atoms_that_move_A": [["Cu", 2.42]], "Cu_at_the_top": {"neighbours_A": {"P": [2.25], "Cu": [2.34, 2.36, 2.37, 2.68, 2.68, 2.79, 2.79]}, "next_atom_beyond_those_A": 3.22, "Voronoi_volume_A3": 14.4, "Bader_charge_e": 0.15}, "top_over_its_two_ends_eV": {"r²SCAN": [0.62, 0.62]}, "top_over_the_lowest_form_eV": {"r²SCAN": 0.62}}], "lowest_route_in_any_direction": {"hops_in_a_repeat": 4, "repeat_A": 2.53, "highest_hop": 2, "migration_barrier_eV": {"r²SCAN": 0.62, "PBEsol": 0.63, "RPBE": 0.51}}}, {"defect": "P as an interstitial, or on a site beside an interstitial Cu atom", "searched": {"PET-MAD": {"starts": 59, "forms": 5, "paths": 168}, "r²SCAN": {"forms": 1, "paths": 1, "further_tops_looked_at": 1}}, "forms": [{"form": "A", "P": {"neighbours_A": {"Cu": [2.06, 2.15, 2.15, 2.15, 2.16, 2.39]}, "next_atom_beyond_those_A": 2.72, "Voronoi_volume_A3": 9.7, "from_the_nearest_Cu_site_A": 1.21, "Bader_charge_e": -0.44}, "host_atoms_well_off_their_sites": 1, "over_the_lowest_form_eV": {"r²SCAN": 0.0}}], "lowest_form_over_the_lowest_state_of_P_here_eV": {"r²SCAN": 2.29, "PBEsol": 2.41, "RPBE": 1.87}, "main_hops": [{"hop": 1, "between_forms": ["A", "A"], "atoms_that_move_A": [["P", 1.71], ["Cu", 1.21]], "P_at_the_top": {"neighbours_A": {"Cu": [2.02, 2.02, 2.27, 2.27, 2.28, 2.28]}, "next_atom_beyond_those_A": 2.79, "Voronoi_volume_A3": 9.8, "Bader_charge_e": -0.4}, "top_over_its_two_ends_eV": {"r²SCAN": [0.63, 0.63]}, "top_over_the_lowest_form_eV": {"r²SCAN": 0.63}}], "lowest_route_in_any_direction": {"hops_in_a_repeat": 2, "repeat_A": 2.53, "highest_hop": 1, "migration_barrier_eV": {"r²SCAN": 0.63, "PBEsol": 0.64, "RPBE": 0.55}}}], "at_the_boundary": [{"defect": "P on a site", "searched": {"PET-MAD": {"starts": 21, "forms": 5}, "r²SCAN": {"forms": 3}}, "forms": [{"form": "A", "P": {"height_A": 1.26, "neighbours_A": {"Cu": [2.35, 2.45, 2.45, 2.45, 2.47, 2.47, 2.52, 2.53, 2.61, 2.65, 2.67]}, "next_atom_beyond_those_A": 3.5, "Voronoi_volume_A3": 11.6, "from_the_nearest_Cu_site_A": 0.07, "Bader_charge_e": -0.55}, "over_the_lowest_form_eV": {"r²SCAN": 0.0}}], "lowest_form_over_the_lowest_state_of_P_here_eV": {"r²SCAN": 0.0, "PBEsol": 0.0, "RPBE": 0.0}}, {"defect": "P in place of Cu, with one Cu vacancy", "searched": {"PET-MAD": {"starts": 142, "forms": 112, "paths": 188}, "r²SCAN": {"forms": 10, "paths": 9, "further_tops_looked_at": 3}}, "forms": [{"form": "A", "P": {"height_A": 1.26, "neighbours_A": {"Cu": [2.33, 2.4, 2.43, 2.44, 2.45, 2.47, 2.48, 2.61, 2.64, 2.65]}, "next_atom_beyond_those_A": 3.47, "Voronoi_volume_A3": 12.4, "from_the_nearest_Cu_site_A": 0.07, "Bader_charge_e": -0.54}, "emptiest_Cu_site_before_it_was_emptied": {"height_A": 1.19, "neighbours_A": {"Cu": [2.39, 2.49, 2.51, 2.51, 2.51, 2.51, 2.53, 2.53, 2.57, 2.59, 2.59]}, "next_atom_beyond_those_A": 3.48, "Voronoi_volume_A3": 11.8}, "nearest_atom_to_that_site_now_A": 2.24, "P_to_that_A": 2.53, "over_the_lowest_form_eV": {"r²SCAN": 0.0}}, {"form": "B", "P": {"height_A": 0.01, "neighbours_A": {"Cu": [2.46, 2.5, 2.5, 2.5, 2.51, 2.52, 2.53, 2.54, 2.54, 2.58, 2.59]}, "next_atom_beyond_those_A": 3.61, "Voronoi_volume_A3": 12.1, "from_the_nearest_Cu_site_A": 0.11, "Bader_charge_e": -0.6}, "emptiest_Cu_site_before_it_was_emptied": {"height_A": 1.19, "neighbours_A": {"Cu": [2.39, 2.49, 2.51, 2.51, 2.51, 2.51, 2.53, 2.53, 2.57, 2.59, 2.59]}, "next_atom_beyond_those_A": 3.48, "Voronoi_volume_A3": 11.8}, "nearest_atom_to_that_site_now_A": 2.07, "P_to_that_A": 2.66, "over_the_lowest_form_eV": {"r²SCAN": 0.14}}, {"form": "C", "P": {"height_A": 1.21, "neighbours_A": {"Cu": [2.31, 2.42, 2.44, 2.47, 2.51, 2.51, 2.52, 2.56, 2.58, 2.58, 2.7]}, "next_atom_beyond_those_A": 3.5, "Voronoi_volume_A3": 11.5, "from_the_nearest_Cu_site_A": 0.11, "Bader_charge_e": -0.57}, "emptiest_Cu_site_before_it_was_emptied": {"height_A": 1.19, "neighbours_A": {"Cu": [2.39, 2.49, 2.51, 2.51, 2.51, 2.51, 2.53, 2.53, 2.57, 2.59, 2.59]}, "next_atom_beyond_those_A": 3.48, "Voronoi_volume_A3": 11.8}, "nearest_atom_to_that_site_now_A": 2.2, "P_to_that_A": 3.41, "over_the_lowest_form_eV": {"r²SCAN": 0.14}}, {"form": "D", "P": {"height_A": 0.8, "neighbours_A": {"Cu": [2.26, 2.3, 2.31, 2.37, 2.43, 2.49, 2.5]}, "next_atom_beyond_those_A": 3.13, "Voronoi_volume_A3": 13.6, "from_the_nearest_Cu_site_A": 1.34, "Bader_charge_e": -0.49}, "emptiest_Cu_site_before_it_was_emptied": {"height_A": 1.19, "neighbours_A": {"Cu": [2.39, 2.49, 2.51, 2.51, 2.51, 2.51, 2.53, 2.53, 2.57, 2.59, 2.59]}, "next_atom_beyond_those_A": 3.48, "Voronoi_volume_A3": 11.8}, "nearest_atom_to_that_site_now_A": 1.36, "P_to_that_A": 1.36, "over_the_lowest_form_eV": {"r²SCAN": 0.17}}, {"form": "E", "P": {"height_A": 1.19, "neighbours_A": {"Cu": [2.44, 2.48, 2.49, 2.52, 2.52, 2.52, 2.53, 2.53, 2.53, 2.53]}, "next_atom_beyond_those_A": 3.49, "Voronoi_volume_A3": 13.1, "from_the_nearest_Cu_site_A": 0.06, "Bader_charge_e": -0.54}, "emptiest_Cu_site_before_it_was_emptied": {"height_A": 1.19, "neighbours_A": {"Cu": [2.39, 2.49, 2.51, 2.51, 2.51, 2.51, 2.53, 2.53, 2.57, 2.59, 2.59]}, "next_atom_beyond_those_A": 3.48, "Voronoi_volume_A3": 11.8}, "nearest_atom_to_that_site_now_A": 2.39, "P_to_that_A": 2.39, "over_the_lowest_form_eV": {"r²SCAN": 0.2}}, {"form": "F", "P": {"height_A": 1.29, "neighbours_A": {"Cu": [2.33, 2.41, 2.42, 2.43, 2.45, 2.45, 2.52, 2.52, 2.64, 2.66]}, "next_atom_beyond_those_A": 3.47, "Voronoi_volume_A3": 12.1, "from_the_nearest_Cu_site_A": 0.1, "Bader_charge_e": -0.55}, "emptiest_Cu_site_before_it_was_emptied": {"height_A": 0.0, "neighbours_A": {"Cu": [2.53, 2.53, 2.57, 2.57, 2.57, 2.57, 2.57, 2.57, 2.59, 2.59, 2.59, 2.59]}, "next_atom_beyond_those_A": 3.6, "Voronoi_volume_A3": 12.1}, "nearest_atom_to_that_site_now_A": 2.45, "P_to_that_A": 2.64, "over_the_lowest_form_eV": {"r²SCAN": 0.27}}], "lowest_form_over_the_lowest_state_of_P_here_eV": {"r²SCAN": 0.76, "PBEsol": 0.88, "RPBE": 0.66}, "main_hops": [{"hop": 1, "between_forms": ["A", "D"], "atoms_that_move_A": [["P", 1.38]], "P_at_the_top": {"height_A": 1.02, "neighbours_A": {"Cu": [2.29, 2.3, 2.33, 2.34, 2.58, 2.59, 2.63]}, "next_atom_beyond_those_A": 3.01, "Voronoi_volume_A3": 13.5, "Bader_charge_e": -0.49}, "top_over_its_two_ends_eV": {"r²SCAN": [0.25, 0.08]}, "top_over_the_lowest_form_eV": {"r²SCAN": 0.25}}, {"hop": 2, "between_forms": ["E", "C"], "atoms_that_move_A": [["Cu", 2.57]], "Cu_at_the_top": {"height_A": 0.99, "neighbours_A": {"Cu": [2.37, 2.39, 2.4, 2.42, 2.64, 2.69, 2.75, 2.91], "P": [2.49]}, "next_atom_beyond_those_A": 3.16, "Voronoi_volume_A3": 14.0, "Bader_charge_e": 0.11}, "top_over_its_two_ends_eV": {"r²SCAN": [0.37, 0.43]}, "top_over_the_lowest_form_eV": {"r²SCAN": 0.57}}, {"hop": 3, "between_forms": ["F", "B"], "atoms_that_move_A": [["P", 2.73]], "P_at_the_top": {"height_A": 0.63, "neighbours_A": {"Cu": [2.18, 2.23, 2.29, 2.46, 2.54, 2.61, 2.72]}, "next_atom_beyond_those_A": 2.91, "Voronoi_volume_A3": 14.0, "Bader_charge_e": -0.45}, "top_over_its_two_ends_eV": {"r²SCAN": [0.53, 0.66]}, "top_over_the_lowest_form_eV": {"r²SCAN": 0.8}}], "lowest_route_along_[1-10]": {"hops_in_a_repeat": 6, "repeat_A": {"[1-10]": 2.53, "[33-2]": 0.0}, "highest_hop": 2, "migration_barrier_eV": {"r²SCAN": 0.57, "PBEsol": 0.55, "RPBE": 0.5}}, "lowest_route_along_[33-2]": {"hops_in_a_repeat": 8, "repeat_A": {"[1-10]": 1.27, "[33-2]": 4.19}, "highest_hop": 3, "migration_barrier_eV": {"r²SCAN": 0.8, "PBEsol": 0.83, "RPBE": 0.69}}}, {"defect": "P as an interstitial, or on a site beside an interstitial Cu atom", "searched": {"PET-MAD": {"starts": 123, "forms": 16, "paths": 212}, "r²SCAN": {"forms": 5, "paths": 9, "further_tops_looked_at": 19}}, "forms": [{"form": "A", "P": {"height_A": 0.0, "neighbours_A": {"Cu": [2.17, 2.17, 2.17, 2.17, 2.18, 2.18, 2.42, 2.43, 2.8]}, "next_atom_beyond_those_A": 3.56, "Voronoi_volume_A3": 9.1, "from_the_nearest_Cu_site_A": 1.89, "Bader_charge_e": -0.55}, "over_the_lowest_form_eV": {"r²SCAN": 0.0}}, {"form": "B", "P": {"height_A": 1.34, "neighbours_A": {"Cu": [2.12, 2.18, 2.2, 2.26, 2.26, 2.51, 2.58, 2.68, 2.72, 2.78]}, "next_atom_beyond_those_A": 3.4, "Voronoi_volume_A3": 10.4, "from_the_nearest_Cu_site_A": 0.77, "Bader_charge_e": -0.47}, "Cu_atom_farthest_off_a_site": {"height_A": 0.46, "neighbours_A": {"P": [2.12], "Cu": [2.25, 2.26, 2.29, 2.33, 2.36, 2.42]}, "next_atom_beyond_those_A": 2.68, "Voronoi_volume_A3": 10.4, "from_the_nearest_Cu_site_A": 1.39}, "P_to_that_A": 2.12, "host_atoms_well_off_their_sites": 1, "over_the_lowest_form_eV": {"r²SCAN": 0.82}}, {"form": "C", "P": {"height_A": 1.26, "neighbours_A": {"Cu": [2.41, 2.44, 2.45, 2.45, 2.45, 2.48, 2.53, 2.55, 2.55, 2.58, 2.66]}, "next_atom_beyond_those_A": 3.48, "Voronoi_volume_A3": 11.6, "from_the_nearest_Cu_site_A": 0.12, "Bader_charge_e": -0.54}, "Cu_atom_farthest_off_a_site": {"height_A": 0.01, "neighbours_A": {"Cu": [2.21, 2.22, 2.23, 2.23, 2.24, 2.25, 2.43, 2.45, 2.71]}, "next_atom_beyond_those_A": 3.47, "Voronoi_volume_A3": 9.6, "from_the_nearest_Cu_site_A": 1.86}, "P_to_that_A": 3.67, "host_atoms_well_off_their_sites": 1, "over_the_lowest_form_eV": {"r²SCAN": 1.39}}], "lowest_form_over_the_lowest_state_of_P_here_eV": {"r²SCAN": 0.67, "PBEsol": 0.74, "RPBE": 0.47}, "main_hops": [{"hop": 1, "between_forms": ["C", "A"], "atoms_that_move_A": [["Cu", 2.28], ["P", 1.96], ["Cu", 1.85]], "P_at_the_top": {"height_A": 1.32, "neighbours_A": {"Cu": [2.26, 2.33, 2.35, 2.39, 2.41, 2.44, 2.44, 2.45, 2.68]}, "next_atom_beyond_those_A": 2.94, "Voronoi_volume_A3": 11.2, "Bader_charge_e": -0.51}, "top_over_its_two_ends_eV": {"r²SCAN": [0.04, 1.42]}, "top_over_the_lowest_form_eV": {"r²SCAN": 1.42}}, {"hop": 2, "between_forms": ["A", "B"], "atoms_that_move_A": [["P", 3.09], ["Cu", 1.34]], "P_at_the_top": {"height_A": 0.93, "neighbours_A": {"Cu": [2.04, 2.12, 2.16, 2.24, 2.43, 2.49, 2.52]}, "next_atom_beyond_those_A": 2.87, "Voronoi_volume_A3": 10.6, "Bader_charge_e": -0.43}, "top_over_its_two_ends_eV": {"r²SCAN": [1.61, 0.79]}, "top_over_the_lowest_form_eV": {"r²SCAN": 1.61}}], "lowest_route_along_[1-10]": {"hops_in_a_repeat": 3, "repeat_A": {"[1-10]": 2.53, "[33-2]": 0.0}, "highest_hop": 1, "migration_barrier_eV": {"r²SCAN": 1.42, "PBEsol": 1.44, "RPBE": 1.34}}, "lowest_route_along_[33-2]": {"hops_in_a_repeat": 2, "repeat_A": {"[1-10]": 1.26, "[33-2]": 4.19}, "highest_hop": 2, "migration_barrier_eV": {"r²SCAN": 1.61, "PBEsol": 1.65, "RPBE": 1.43}}}], "result": {"in the perfect crystal": {"carried_in_r²SCAN_by": "P in place of Cu, with one Cu vacancy", "activation_energy_eV": {"r²SCAN": 1.5, "PBEsol": 1.64, "RPBE": 1.29}}, "along [1-10]": {"carried_in_r²SCAN_by": "P in place of Cu, with one Cu vacancy", "activation_energy_eV": {"r²SCAN": 1.33, "PBEsol": 1.43, "RPBE": 1.16}}, "along [33-2]": {"carried_in_r²SCAN_by": "P in place of Cu, with one Cu vacancy", "activation_energy_eV": {"r²SCAN": 1.56, "PBEsol": 1.71, "RPBE": 1.35}}, "segregation_energy_eV_negative_if_bound": {"r²SCAN": -0.24, "PBEsol": -0.23, "RPBE": -0.2}, "easiest_top_over_the_lowest_state_in_the_perfect_crystal_eV": {"r²SCAN": 1.09, "PBEsol": 1.2, "RPBE": 0.96}, "easiest_direction_less_the_perfect_crystal_eV": {"r²SCAN": -0.18, "PBEsol": -0.21, "RPBE": -0.13}, "agreement": "The methods agree on the sign. In r²SCAN, PBEsol and RPBE the activation energy is lower along the boundary. They span 0.08 eV, or 38% of the largest.", "with_the_segregation_energy_counted": {"about": "That difference plus the segregation energy is the change in the activation energy of the flux of P, while it's dilute and in equilibrium with the perfect crystal. A strongly bound one soon fills its sites, and then gains less.", "easiest_direction_less_the_perfect_crystal_eV": {"r²SCAN": -0.42, "PBEsol": -0.44, "RPBE": -0.33}, "agreement": "The methods agree on the sign. In r²SCAN, PBEsol and RPBE that flux has a lower activation energy along the boundary. They span 0.11 eV, or 25% of the largest."}, "log10_rates": {"about": "The common logarithm of (kT/h) exp(−E/kT), per second, with that activation energy as E. The prefactor is assumed, and entropies and correlation are left out, so it may be off by a few powers of ten.", "at_100_C": {"easiest direction": {"r²SCAN": -5.1, "PBEsol": -6.4, "RPBE": -2.8, "spread": 3.6}, "perfect crystal": {"r²SCAN": -7.4, "PBEsol": -9.3, "RPBE": -4.5, "spread": 4.8}}, "at_400_C": {"easiest direction": {"r²SCAN": 3.2, "PBEsol": 2.4, "RPBE": 4.5, "spread": 2.1}, "perfect crystal": {"r²SCAN": 1.9, "PBEsol": 0.9, "RPBE": 3.5, "spread": 2.6}}}}, "structures": {"of": "P in place of Cu, with one Cu vacancy, at the boundary, relaxed in r²SCAN", "cell_A": [[5.0567, -8.3857, 0.0], [5.0567, 8.3857, 0.0], [0.0, 0.0, 24.0057]], "boundary_at_z_A": 12.0, "symbols": "Cu Cu Cu Cu Cu Cu Cu Cu Cu Cu Cu Cu Cu Cu Cu Cu Cu Cu Cu Cu Cu Cu Cu Cu Cu Cu Cu Cu Cu Cu Cu Cu Cu Cu Cu Cu Cu Cu Cu Cu Cu Cu Cu Cu Cu Cu Cu Cu Cu Cu Cu Cu Cu Cu Cu Cu Cu Cu Cu Cu Cu Cu Cu Cu Cu Cu Cu Cu Cu Cu Cu Cu Cu Cu Cu Cu Cu Cu Cu Cu Cu Cu Cu Cu Cu Cu Cu Cu Cu Cu Cu Cu Cu Cu Cu Cu Cu Cu Cu Cu Cu Cu Cu Cu Cu Cu Cu Cu Cu Cu Cu Cu Cu Cu Cu Cu Cu Cu Cu Cu Cu Cu Cu Cu Cu Cu Cu Cu Cu Cu Cu Cu Cu Cu Cu Cu Cu Cu Cu Cu Cu Cu Cu Cu Cu Cu Cu Cu Cu Cu Cu Cu Cu Cu Cu Cu Cu Cu Cu Cu Cu Cu Cu Cu Cu Cu Cu Cu Cu Cu Cu Cu Cu Cu P", "lowest_form_A": [[3.16, 2.12, 0.0], [1.9, 0.2, 1.2], [1.9, 0.2, 22.81], [5.69, 2.12, 0.0], [4.42, 0.2, 1.2], [4.42, 0.2, 22.81], [6.95, 6.31, 0.0], [5.69, 4.39, 1.2], [5.69, 4.39, 22.81], [6.95, -2.08, 0.0], [5.69, -4.0, 1.2], [5.69, -4.0, 22.81], [8.22, 2.12, 0.0], [6.95, 0.2, 1.2], [6.95, 0.2, 22.81], [9.48, 6.31, 0.0], [8.22, 4.39, 1.2], [8.22, 4.39, 22.81], [9.48, -2.08, 0.0], [8.22, -4.0, 1.2], [8.22, -4.0, 22.81], [10.75, 2.12, 0.0], [9.48, 0.2, 1.2], [9.48, 0.2, 22.81], [1.9, 2.47, 2.21], [0.64, 0.57, 3.33], [3.17, 2.85, 4.39], [1.91, 0.94, 5.48], [1.91, 3.22, 6.55], [0.64, 1.31, 7.64], [3.19, 3.61, 8.75], [1.91, 1.72, 9.82], [0.63, 2.04, 12.01], [1.92, 3.98, 13.07], [1.92, 1.73, 14.2], [3.18, 3.63, 15.25], [0.65, 1.34, 16.37], [1.92, 3.24, 17.45], [1.91, 0.96, 18.52], [3.17, 2.85, 19.62], [0.64, 0.57, 20.67], [1.9, 2.47, 21.8], [4.43, 2.47, 2.21], [3.16, 0.57, 3.33], [5.69, 2.85, 4.39], [4.43, 0.95, 5.49], [4.42, 3.23, 6.57], [3.18, 1.33, 7.65], [5.68, 3.61, 8.72], [4.47, 1.71, 9.82], [3.19, 2.06, 11.98], [4.49, 4.0, 13.05], [4.45, 1.73, 14.16], [5.7, 3.62, 15.3], [3.18, 1.34, 16.35], [4.43, 3.24, 17.44], [4.43, 0.95, 18.52], [5.69, 2.85, 19.62], [3.16, 0.57, 20.67], [4.42, 2.47, 21.8], [5.69, 6.66, 2.2], [4.43, 4.76, 3.33], [6.96, 7.04, 4.38], [5.69, 5.14, 5.48], [5.7, 7.42, 6.53], [4.43, 5.51, 7.65], [6.96, 7.8, 8.68], [5.68, 5.87, 9.83], [5.71, 8.17, 10.8], [4.47, 6.31, 12.01], [5.72, 8.19, 13.2], [5.7, 5.9, 14.19], [6.97, 7.81, 15.33], [4.44, 5.53, 16.37], [5.7, 7.43, 17.47], [5.7, 5.14, 18.53], [6.96, 7.04, 19.63], [4.43, 4.76, 20.68], [5.69, 6.66, 21.8], [5.69, -1.72, 2.21], [4.43, -3.63, 3.33], [6.96, -1.35, 4.38], [5.7, -3.25, 5.48], [5.7, -0.96, 6.54], [4.43, -2.87, 7.64], [6.97, -0.6, 8.68], [5.7, -2.48, 9.81], [5.7, -0.21, 10.81], [4.42, -2.1, 12.02], [5.71, -0.21, 13.2], [5.72, -2.49, 14.2], [6.98, -0.58, 15.33], [4.45, -2.86, 16.37], [5.7, -0.96, 17.47], [5.7, -3.24, 18.53], [6.96, -1.34, 19.63], [4.43, -3.62, 20.67], [5.69, -1.72, 21.8], [6.95, 2.47, 2.21], [5.69, 0.57, 3.33], [8.22, 2.85, 4.39], [6.96, 0.95, 5.48], [6.96, 3.23, 6.54], [5.7, 1.33, 7.65], [8.22, 3.61, 8.7], [6.97, 1.71, 9.8], [6.95, 3.98, 10.82], [5.72, 2.04, 12.0], [6.98, 3.98, 13.2], [6.98, 1.71, 14.21], [8.23, 3.62, 15.34], [5.7, 1.34, 16.36], [6.96, 3.24, 17.47], [6.96, 0.95, 18.52], [8.23, 2.85, 19.62], [5.69, 0.57, 20.67], [6.95, 2.47, 21.8], [8.22, 6.66, 2.21], [6.96, 4.76, 3.33], [9.48, 7.04, 4.38], [8.22, 5.14, 5.48], [8.22, 7.42, 6.54], [6.95, 5.52, 7.65], [9.5, 7.79, 8.68], [8.22, 5.89, 9.82], [8.23, 8.18, 10.81], [6.97, 6.25, 12.01], [8.23, 8.2, 13.2], [8.24, 5.91, 14.21], [9.5, 7.82, 15.32], [6.96, 5.53, 16.37], [8.23, 7.43, 17.47], [8.23, 5.14, 18.52], [9.49, 7.04, 19.63], [6.96, 4.76, 20.68], [8.22, 6.66, 21.8], [8.22, -1.72, 2.21], [6.96, -3.63, 3.33], [9.49, -1.35, 4.38], [8.23, -3.25, 5.47], [8.23, -0.96, 6.53], [6.97, -2.86, 7.62], [9.48, -0.62, 8.69], [8.24, -2.54, 9.85], [8.23, -0.23, 10.81], [6.98, -2.11, 12.0], [8.24, -0.21, 13.2], [8.25, -2.5, 14.18], [9.5, -0.58, 15.33], [6.98, -2.86, 16.37], [8.23, -0.96, 17.48], [8.23, -3.24, 18.53], [9.49, -1.34, 19.63], [6.96, -3.62, 20.68], [8.22, -1.72, 21.8], [9.48, 2.47, 2.21], [8.22, 0.57, 3.33], [10.75, 2.85, 4.38], [9.49, 0.94, 5.47], [9.49, 3.22, 6.55], [8.23, 1.32, 7.63], [10.74, 3.6, 8.68], [9.48, 1.68, 9.8], [9.52, 3.98, 10.82], [8.23, 2.06, 12.0], [9.48, 3.99, 13.22], [9.5, 1.71, 14.21], [10.78, 3.62, 15.3], [8.24, 1.33, 16.38], [9.5, 3.24, 17.46], [9.49, 0.95, 18.53], [10.76, 2.85, 19.62], [8.22, 0.57, 20.68], [9.48, 2.47, 21.8], [1.89, 3.99, 10.74]], "top_of_the_easiest_route_A": [[3.16, 2.12, 0.0], [1.9, 0.2, 1.2], [1.9, 0.2, 22.81], [5.69, 2.12, 0.0], [4.42, 0.2, 1.2], [4.42, 0.2, 22.81], [6.95, 6.31, 0.0], [5.69, 4.39, 1.2], [5.69, 4.39, 22.81], [6.95, -2.08, 0.0], [5.69, -4.0, 1.2], [5.69, -4.0, 22.81], [8.22, 2.12, 0.0], [6.95, 0.2, 1.2], [6.95, 0.2, 22.81], [9.48, 6.31, 0.0], [8.22, 4.39, 1.2], [8.22, 4.39, 22.81], [9.48, -2.08, 0.0], [8.22, -4.0, 1.2], [8.22, -4.0, 22.81], [10.75, 2.12, 0.0], [9.48, 0.2, 1.2], [9.48, 0.2, 22.81], [1.91, 2.47, 2.21], [0.65, 0.56, 3.33], [3.19, 2.84, 4.38], [1.93, 0.93, 5.48], [1.95, 3.21, 6.55], [0.67, 1.3, 7.64], [3.22, 3.58, 8.75], [1.93, 1.68, 9.79], [0.68, 2.09, 12.02], [1.93, 1.8, 14.17], [3.13, 3.66, 15.36], [0.64, 1.37, 16.36], [1.88, 3.26, 17.48], [1.89, 0.97, 18.53], [3.15, 2.86, 19.64], [0.63, 0.58, 20.68], [1.89, 2.48, 21.8], [4.43, 2.47, 2.21], [3.18, 0.56, 3.33], [5.71, 2.84, 4.39], [4.45, 0.94, 5.48], [4.46, 3.21, 6.57], [3.2, 1.3, 7.64], [5.76, 3.58, 8.7], [4.5, 1.64, 9.78], [4.6, 3.93, 10.89], [3.21, 1.89, 11.93], [3.41, 4.02, 13.0], [4.42, 1.8, 14.14], [5.63, 3.65, 15.31], [3.16, 1.37, 16.36], [4.41, 3.26, 17.49], [4.41, 0.97, 18.53], [5.68, 2.86, 19.63], [3.15, 0.58, 20.68], [4.42, 2.47, 21.8], [5.7, 6.66, 2.2], [4.44, 4.75, 3.33], [6.98, 7.03, 4.38], [5.72, 5.12, 5.48], [5.73, 7.4, 6.54], [4.48, 5.49, 7.65], [7.0, 7.77, 8.68], [5.76, 5.87, 9.83], [5.74, 8.16, 10.82], [4.46, 6.25, 12.06], [5.7, 8.21, 13.21], [5.63, 5.91, 14.21], [6.94, 7.83, 15.33], [4.41, 5.55, 16.41], [5.68, 7.45, 17.48], [5.68, 5.16, 18.54], [6.94, 7.06, 19.63], [4.42, 4.77, 20.68], [5.68, 6.67, 21.8], [5.7, -1.72, 2.2], [4.44, -3.64, 3.33], [6.98, -1.36, 4.38], [5.73, -3.26, 5.47], [5.73, -0.98, 6.53], [4.49, -2.89, 7.64], [7.01, -0.62, 8.69], [5.77, -2.52, 9.82], [5.75, -0.27, 10.82], [4.44, -2.13, 12.03], [5.69, -0.23, 13.21], [5.67, -2.5, 14.22], [6.93, -0.55, 15.36], [4.4, -2.85, 16.37], [5.67, -0.94, 17.48], [5.67, -3.23, 18.54], [6.94, -1.33, 19.63], [4.41, -3.62, 20.68], [5.68, -1.72, 21.8], [6.96, 2.47, 2.21], [5.71, 0.56, 3.33], [8.24, 2.84, 4.38], [6.99, 0.93, 5.47], [7.0, 3.22, 6.54], [5.74, 1.3, 7.63], [8.3, 3.58, 8.68], [7.0, 1.67, 9.81], [7.09, 3.95, 10.82], [5.75, 2.0, 11.99], [6.79, 3.98, 13.18], [6.95, 1.72, 14.21], [8.17, 3.63, 15.31], [5.67, 1.37, 16.36], [6.93, 3.25, 17.46], [6.94, 0.97, 18.52], [8.21, 2.86, 19.62], [5.68, 0.58, 20.68], [6.95, 2.48, 21.8], [8.23, 6.66, 2.2], [6.97, 4.75, 3.33], [9.51, 7.03, 4.38], [8.26, 5.12, 5.48], [8.26, 7.4, 6.54], [7.01, 5.5, 7.64], [9.54, 7.76, 8.68], [8.3, 5.85, 9.8], [8.26, 8.1, 10.79], [6.97, 6.24, 12.02], [8.21, 8.18, 13.2], [8.17, 5.91, 14.21], [9.47, 7.84, 15.32], [6.92, 5.54, 16.37], [8.2, 7.45, 17.47], [8.2, 5.16, 18.53], [9.47, 7.06, 19.63], [6.95, 4.77, 20.68], [8.21, 6.67, 21.8], [8.23, -1.73, 2.2], [6.97, -3.63, 3.33], [9.51, -1.36, 4.38], [8.26, -3.26, 5.48], [8.27, -0.98, 6.53], [7.02, -2.88, 7.62], [9.53, -0.62, 8.7], [8.29, -2.55, 9.85], [8.26, -0.26, 10.82], [6.98, -2.25, 12.06], [8.2, -0.21, 13.21], [8.18, -2.41, 14.3], [9.48, -0.54, 15.35], [6.92, -2.84, 16.4], [8.2, -0.94, 17.48], [8.2, -3.23, 18.55], [9.47, -1.33, 19.63], [6.94, -3.62, 20.68], [8.21, -1.72, 21.8], [9.49, 2.47, 2.2], [8.23, 0.56, 3.33], [10.78, 2.84, 4.38], [9.52, 0.93, 5.47], [9.53, 3.21, 6.54], [8.26, 1.3, 7.63], [10.81, 3.59, 8.69], [9.51, 1.67, 9.81], [9.62, 3.96, 10.83], [8.27, 2.05, 12.01], [9.39, 4.0, 13.2], [9.5, 1.73, 14.2], [10.74, 3.64, 15.28], [8.21, 1.36, 16.38], [9.47, 3.26, 17.45], [9.48, 0.97, 18.52], [10.73, 2.86, 19.63], [8.21, 0.58, 20.67], [9.47, 2.47, 21.8], [2.06, 3.9, 10.91]]}, "run_times": ["search for forms and paths on the learned potential PET-MAD, 26 runs (107 to 177 atoms): 2 to 2,527 s each on 8 vCPUs (AMD EPYC, Intel Xeon).", "search for forms and paths on the learned potential PET-MAD, 2 runs (175 to 177 atoms): 758 to 4,346 s each on 16 vCPUs (AMD EPYC, Intel Xeon).", "force constants on the learned potential PET-MAD, from which DFT's optimiser starts, 18 runs (175 to 177 atoms): 63 to 198 s each on 8 vCPUs (AMD EPYC, Intel Xeon).", "r²SCAN relaxations of forms, paths and saddles in the DFT code, 24 runs (175 to 177 atoms): 9 to 100 s each on one H100.", "r²SCAN single point, with a search for lower electronic states, in the DFT code, 15 runs (175 to 177 atoms): 56 to 70 s each on one H100.", "PBEsol stresses of the perfect crystal, for its lattice, in the DFT code (1 atoms): 4 s on 16 vCPUs (AMD EPYC).", "PBEsol single point, with a search for lower electronic states, in the DFT code, 8 runs (175 to 177 atoms): 26 to 34 s each on one H100.", "RPBE stresses of the perfect crystal, for its lattice, in the DFT code (1 atoms): 5 s on 16 vCPUs (AMD EPYC).", "RPBE single point, with a search for lower electronic states, in the DFT code, 8 runs (175 to 177 atoms): 26 to 34 s each on one H100.", "r²SCAN single point, with a search for lower electronic states, in the DFT code, 5 runs (108 to 176 atoms): 359 to 789 s each on 16 vCPUs (AMD EPYC).", "PBEsol single point, with a search for lower electronic states, in the DFT code (176 atoms): 521 s on 16 vCPUs (AMD EPYC).", "RPBE single point, with a search for lower electronic states, in the DFT code (176 atoms): 469 s on 16 vCPUs (AMD EPYC).", "r²SCAN relaxations of forms, paths and saddles in the DFT code, 8 runs (107 to 109 atoms): 58 to 1,344 s each on 8 vCPUs (AMD EPYC).", "PBEsol single point, with a search for lower electronic states, in the DFT code, 7 runs (107 to 109 atoms): 307 to 333 s each on 8 vCPUs (AMD EPYC).", "RPBE single point, with a search for lower electronic states, in the DFT code, 7 runs (107 to 109 atoms): 325 to 412 s each on 8 vCPUs (AMD EPYC).", "r²SCAN single point, with a search for lower electronic states, in the DFT code, 3 runs (107 atoms): 30 to 33 s each on one H200."]}